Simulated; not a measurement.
{"formula": "Ba5ScTi4O15", "space_group": "Cm", "property": "pair of antisites", "of": {"defect": "Sc and Ti on each other's sites", "charge": 0}, "method": {"name": "r²SCAN supercell, relaxed in a fixed cell", "program": "dft", "known_error": "It wasn't checked against measurement; in our tests larger cells changed it by up to 0.52 eV, and may change it by more where the two atoms aren't neighbours or leave their sites."}, "notes": ["Two nearby atoms of unlike elements, from among Ba, Sc and Ti, were exchanged in a ferromagnetic supercell of 100 atoms that repeats every 10.0 Å, and all atoms were relaxed in the fixed cell.", "An element's sites are numbered in the order in which the structure lists them.", "The remaining notes are on the crystal's structure and ground state.", "Without a U, r²SCAN can turn an insulating oxide or halide with moments into a metal.", "r²SCAN can give a metal moments that are too large, or that the real one lacks, and can choose the wrong order."], "caution": "The crystal's structure or ground state is in some doubt; see the notes after the results.", "values": {"energy_to_exchange_two_nearby_atoms_eV": -0.08}, "structure": {"cell": {"a": 28.429, "b": 5.679, "c": 4.127, "beta": 90.08}, "sites": [["Ba", "2a", 0, 0, 0], ["Ba", "2a", 0.1991, 0, 0.9861], ["Ba", "2a", 0.3995, 0, 0.9973], ["Ba", "2a", 0.6, 0, 0.9905], ["Ba", "2a", 0.7991, 0, 0.9869], ["Sc", "2a", 0.8995, 0, 0.4964], ["Ti", "2a", 0.0992, 0, 0.4639], ["Ti", "2a", 0.2998, 0, 0.4665], ["Ti", "2a", 0.4992, 0, 0.5278], ["Ti", "2a", 0.7, 0, 0.4657], ["O", "2a", 0.1003, 0, 0.021], ["O", "2a", 0.297, 0, 0.0204], ["O", "2a", 0.5019, 0, 0.9766], ["O", "2a", 0.6989, 0, 0.024], ["O", "2a", 0.8996, 0, 0.9967], ["O", "4b", 0.0519, 0.247, 0.4976], ["O", "4b", 0.1495, 0.2501, 0.5064], ["O", "4b", 0.2473, 0.253, 0.507], ["O", "4b", 0.3457, 0.2389, 0.5023], ["O", "4b", 0.4534, 0.239, 0.4924]], "relaxed_in": "r²SCAN", "starting_structure": "a guess, made by putting other elements into another crystal's structure, and relaxing or resizing it with learned potentials"}, "ground_state": {"method": "r²SCAN", "program": "dft", "energy_above_hull_meV_per_atom": 19, "magnetic_order": "ferromagnetic", "kind_of_order_is_decided_in_this_method": false}, "notes_on_the_results": {"notes": ["The cheapest pair is Sc–Ti1 (5.68 Å), whose exchange takes −0.08 eV. Since that is below zero, the crystal is lower with some atoms exchanged than in this order.", "The mean distance to the atoms that were nearest to each site goes from 2.11 to 2.00 Å with Ti on Sc's site (6 O, which end at 1.91 to 2.14 Å) and from 1.95 to 2.10 Å with Sc on Ti1's site (5 O).", "It changes the crystal's net moment by +0.08 μB.", "A learned potential (PET-OMat) gave DFT its first guesses, and found no other low minimum by pushing the atoms around this pair, leaving aside any in which it goes back. Also relaxed: Sc–Ti3 (4.01 Å), at the same energy; Sc–Ti4 (5.67 Å), 0.03 eV higher; Sc–Ti2 (4.01 Å), 0.08 eV higher. Further pairs were relaxed only with that potential, which puts Ba4–Ti1 (3.45 Å), Ba3–Sc (3.51 Å), Ba1–Sc (3.52 Å) and 46 more higher, though it can misrank them.", "The remaining notes are on the crystal's structure and ground state.", "The magnetic order is undecided, since the lowest states are too close to rank with confidence.", "The ground state's Fermi level lies about 0.4 eV below a gap of about 2.5 eV, with 1 hole between them for every 25 atoms. A functional without exact exchange, or a high symmetry, can spread out a carrier that the real crystal traps."]}, "run_times": {"this_property": ["The learned potential PET-OMat, relaxations of a supercell with an antisite pair (100 atoms, 53 defect positions): 2.9 min on 16 vCPUs (Intel Xeon).", "r²SCAN relaxation in a fixed cell, 5 runs (100 atoms, 18 k-points, spin-polarised): from 3.8 min (6 steps) to 5.9 min (10 steps) on 16 vCPUs (AMD EPYC), summing to 24 min.", "r²SCAN single point, 34 runs (spin-polarised): from 39 s (25 atoms, 72 k-points) to 4.3 min (100 atoms, 18 k-points) on 16 vCPUs, summing to 99 min.", "r²SCAN single point, 4 runs (100 atoms, 120 k-points, spin-polarised): 6.8 to 15 min each on 32 vCPUs, summing to 43 min.", "Together these used 56 vCPU-hours.", "Its runs, timed or not, include those on the perfect crystal."]}}